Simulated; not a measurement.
{"material": "amorphous La₅₈Si₃₆Y₆ oxide", "family": "silicate, aluminate and oxynitride glasses", "design": {"Al": 0, "Mg": 0, "Sr": 0, "La": 58, "Y": 6, "Sc": 0, "Ta": 0, "Ti": 0, "nitrogen": 0}, "nominal_atomic_percent": {"La": 21.64, "Si": 13.43, "Y": 2.24, "O": 62.69}, "method": "One small cell of this glass, which a learned potential quenched from the melt. r²SCAN in the DFT code relaxed the atoms without spin, in a cell whose volume the potential had set, and HSE06 was run on the result. A gap lies between a cell's highest filled and lowest empty levels at Γ, so tail and defect states count. The formation energy is from the elements' crystals and O₂ and N₂ molecules, with no correction. The quench is many orders of magnitude faster than any real melt's, and the glass has no hydrogen or pores, so a deposited film may be denser or lighter. This composition may crystallise or unmix when it is really melted.", "check_against_measurements": "None of these values has been checked against measurements.", "atoms_in_the_cell": {"La": 18, "O": 52, "Si": 11, "Y": 2}, "shows_crystalline_order": false, "formation_energy_ev_per_atom": -3.466, "r2scan_gap_ev": 4.335, "hse06_gap_ev": 5.475, "relaxation": {"converged": true, "steps": 7, "energy_change_ev": -0.124, "largest_force_left_ev_per_angstrom": 0.055}, "structure_from_the_learned_potential": {"cubic_cell_side_angstrom": 10.781, "positions_angstrom": {"La": [[4.018, 7.763, 4.156], [3.38, 4.041, 4.699], [4.33, 0.857, 9.451], [3.765, 8.011, 10.394], [2.079, 0.347, 1.68], [4.565, 0.512, 4.776], [9.225, 0.985, 0.38], [9.08, 6.876, 6.661], [8.0, 9.975, 3.813], [1.93, 6.06, 7.624], [5.602, 5.955, 7.695], [2.94, 4.536, 0.547], [0.418, 5.826, 3.167], [0.705, 9.142, 4.942], [8.481, 0.119, 7.196], [7.449, 8.593, 9.953], [7.192, 3.076, 5.26], [0.741, 9.634, 8.934]], "O": [[4.559, 8.252, 8.163], [5.77, 9.988, 2.881], [2.829, 9.908, 3.762], [2.328, 4.477, 2.784], [9.223, 10.091, 9.234], [2.56, 1.863, 5.464], [7.101, 0.742, 5.368], [4.302, 0.936, 1.469], [1.109, 10.659, 6.774], [2.676, 10.14, 10.213], [1.049, 4.657, 5.698], [6.85, 0.907, 1.033], [5.44, 8.994, 5.716], [10.68, 8.297, 2.717], [9.796, 7.625, 0.234], [5.694, 3.322, 7.228], [0.2, 1.753, 2.093], [0.654, 5.613, 0.74], [8.595, 3.2, 0.194], [6.357, 6.718, 2.998], [7.296, 4.607, 8.822], [1.233, 4.054, 9.014], [1.37, 7.467, 9.795], [5.718, 2.693, 9.87], [9.029, 9.097, 5.715], [5.198, 2.681, 4.202], [6.138, 6.96, 0.274], [0.204, 2.264, 6.653], [8.585, 9.494, 1.479], [0.239, 9.951, 0.661], [2.432, 2.272, 10.629], [7.573, 4.397, 3.224], [7.423, 7.398, 8.018], [2.288, 1.751, 8.135], [10.114, 5.953, 9.06], [3.812, 5.92, 6.068], [1.864, 7.155, 4.316], [8.451, 1.735, 2.913], [6.47, 10.07, 8.132], [7.899, 2.188, 8.244], [4.038, 6.936, 1.821], [4.19, 10.745, 7.173], [3.656, 5.835, 9.363], [0.518, 7.827, 7.048], [8.92, 6.545, 4.091], [9.354, 4.27, 6.615], [10.781, 1.79, 9.484], [6.854, 5.678, 5.432], [10.229, 0.41, 4.248], [10.185, 3.163, 4.302], [5.432, 9.732, 0.144], [5.293, 4.696, 1.449]], "Si": [[10.608, 3.623, 5.831], [6.598, 3.15, 8.584], [10.062, 8.823, 1.345], [1.612, 1.394, 6.664], [7.464, 5.856, 3.921], [0.106, 6.57, 10.34], [5.208, 9.46, 7.27], [5.543, 6.289, 1.598], [5.607, 10.735, 1.435], [1.441, 2.502, 9.354], [10.007, 1.771, 3.391]], "Y": [[6.883, 3.101, 1.476], [9.425, 3.831, 9.055]]}}, "structure_relaxed_by_dft": {"cubic_cell_side_angstrom": 10.781, "positions_angstrom": {"La": [[3.976, 7.75, 4.159], [3.379, 4.034, 4.725], [4.372, 0.853, 9.423], [3.747, 7.993, 10.413], [2.092, 0.343, 1.679], [4.593, 0.494, 4.794], [9.238, 0.974, 0.405], [9.058, 6.876, 6.66], [7.984, 9.937, 3.821], [1.894, 6.039, 7.623], [5.577, 5.989, 7.681], [2.969, 4.505, 0.538], [0.418, 5.814, 3.151], [0.688, 9.149, 4.959], [8.54, 0.157, 7.179], [7.436, 8.609, 9.954], [7.187, 3.07, 5.281], [0.734, 9.625, 8.941]], "O": [[4.619, 8.28, 8.236], [5.774, 10.037, 2.878], [2.822, 9.861, 3.751], [2.349, 4.473, 2.77], [9.218, 10.049, 9.238], [2.553, 1.823, 5.427], [7.087, 0.705, 5.374], [4.314, 0.984, 1.5], [1.102, 10.661, 6.791], [2.683, 10.151, 10.214], [1.058, 4.639, 5.652], [6.86, 0.916, 0.971], [5.431, 8.946, 5.743], [10.644, 8.281, 2.751], [9.805, 7.615, 0.259], [5.66, 3.391, 7.232], [0.208, 1.742, 2.126], [0.71, 5.63, 0.734], [8.637, 3.209, 0.19], [6.36, 6.708, 2.998], [7.319, 4.648, 8.798], [1.171, 4.029, 9.027], [1.377, 7.473, 9.786], [5.734, 2.736, 9.858], [9.028, 9.09, 5.737], [5.193, 2.676, 4.248], [6.123, 6.978, 0.27], [0.203, 2.266, 6.637], [8.598, 9.504, 1.481], [0.26, 9.923, 0.696], [2.438, 2.269, 10.597], [7.542, 4.372, 3.223], [7.429, 7.428, 8.015], [2.314, 1.795, 8.095], [10.125, 5.968, 9.076], [3.776, 5.938, 6.092], [1.82, 7.136, 4.344], [8.453, 1.704, 2.868], [6.49, 10.111, 8.132], [7.875, 2.227, 8.184], [4.033, 6.935, 1.826], [4.2, 10.722, 7.168], [3.642, 5.827, 9.345], [0.545, 7.866, 7.069], [8.918, 6.5, 4.09], [9.376, 4.283, 6.607], [0.014, 1.724, 9.465], [6.85, 5.657, 5.43], [10.189, 0.417, 4.296], [10.142, 3.15, 4.304], [5.392, 9.76, 0.162], [5.309, 4.706, 1.43]], "Si": [[10.606, 3.62, 5.814], [6.596, 3.207, 8.563], [10.06, 8.813, 1.369], [1.607, 1.394, 6.646], [7.459, 5.828, 3.921], [0.121, 6.584, 10.351], [5.238, 9.458, 7.284], [5.54, 6.298, 1.598], [5.61, 10.776, 1.433], [1.436, 2.475, 9.33], [9.987, 1.752, 3.4]], "Y": [[6.896, 3.119, 1.424], [9.431, 3.839, 9.039]]}}, "run_times": ["a learned potential's quench at 7 K/ps in LAMMPS, 4 melts to a run, 4 runs (402 atoms): 3,413 to 3,513 s each on 4 vCPUs (AMD EPYC).", "a learned potential's quench of 6 small cells in LAMMPS (83 atoms): 247 s on 4 vCPUs (AMD EPYC).", "r²SCAN relaxation, 6 runs (78 to 83 atoms): 33 to 85 s each on 16 vCPUs (AMD EPYC, Intel Xeon).", "r²SCAN single point, 6 runs (78 to 83 atoms): 7 to 16 s each on 16 vCPUs (AMD EPYC, Intel Xeon).", "HSE06 single point, 6 runs (78 to 83 atoms): 19 to 49 s each on 16 vCPUs (AMD EPYC, Intel Xeon)."]}